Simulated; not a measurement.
{"formula": "Sc2Ir5Ge", "space_group": "Pbam", "property": "a calculation that gave no result", "of": {"calculation": "a search for hops corrected by DFT", "settings": {"ion": "Ir", "by": "interstitial", "directions": 1}}, "method": {"name": "a search for hops corrected by DFT, for the crystal as relaxed in r²SCAN", "program": "UPET 0.3.1, and the DFT code"}, "structure": {"cell": {"a": 5.474, "b": 10.911, "c": 4.029}, "sites": [["Sc", "4g", 0.1933, 0.1384, 0], ["Ir", "2b", 0, 0, 0.5], ["Ir", "4g", 0.1941, 0.3897, 0], ["Ir", "4h", 0.0559, 0.7545, 0.5], ["Ge", "2d", 0, 0.5, 0.5]], "relaxed_in": "r²SCAN", "starting_structure": "a guess, made by putting other elements into another crystal's structure, and relaxing or resizing it with learned potentials"}, "ground_state": {"method": "r²SCAN", "program": "dft", "energy_above_hull_meV_per_atom": 0, "magnetic_order": "none"}, "notes_on_the_results": {"notes": ["No barrier is given for interstitial Ir, since DFT didn't settle the saddle in 10 steps from the learned potential's structure. The search ran in the learned potential PET-MAD, in a supercell of 64 atoms that repeats every 9.7 Å, with the crystal's lattice held. The interstitial is neutral, since the crystal is a metal. As the potential relaxes it in this supercell, without DFT, the interstitial is a pair of Ir atoms 2.31 Å apart that share one Ir2 site. Energies are counted from the interstitial's lowest form, and the potential's values, in the same supercell, are in brackets. Those values, all of the potential's other figures below and the lengths of the hops come from structures that the potential relaxed and DFT didn't. The hop calculated in r²SCAN is one in which 4 atoms move together, by 2.21, 2.21, 1.16 and 1.16 Å, with its saddle at 2.25 eV (0.60). DFT's steps broke off before they had settled the saddle at 2.25 eV, so that energy is only the last step's, and is no result. The potential's own energies, on structures that it relaxed and DFT didn't, give 0.60 eV in this supercell. Taken as they stand, DFT's give a path along c at 2.25 eV. That figure comes from a run that broke down, so it is no result. In the supercell the potential has 0.60 eV for the saddle that limits its own easiest path, and on the same structures, with no atom moved, a second potential, PET-OMat, has 0.72 eV."]}, "run_times": {"this_calculation": ["The learned potential PET-MAD, relaxations and nudged elastic bands for an interstitial's hops, then single points of the smaller cell in PET-OMat (65 atoms, at least 5 paths, minima and saddles relaxed again with 257 atoms): 17 min on 16 vCPUs (AMD EPYC).", "The learned potential PET-MAD, finite-difference Hessian to precondition DFT's steps, 2 runs (65 atoms): 56 to 59 s each on 4 vCPUs (AMD EPYC).", "r²SCAN single point, 13 runs (65 atoms, 60 k-points): 2.1 to 5.7 min each on 16 vCPUs, summing to 45 min.", "Together these used 17 vCPU-hours."]}}